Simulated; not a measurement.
{"film": "amorphous In–Nb oxide (In:Nb = 5:1)", "defect": "an oxygen vacancy", "series": "Oxygen vacancies in amorphous In–Nb oxide (In:Nb = 5:1), from site to site", "method": "Plane-wave PAW DFT in our DFT code, at the one k-point (¼, ¼, ¼) and at the film's own fixed lattice. r²SCAN found the structures, with the middle of a smooth cutoff at 330 eV in the searches and then at 540 eV. HSE06, DD-PBE0 and HISS are single points at those structures, at 510 eV. DD-PBE0 has 1/ε∞ = 0.242 of exact exchange, by the film's calculated ε∞, and HISS is a double range-separated hybrid. An even number of electrons was relaxed without spin, and then tested for a lower magnetic state in r²SCAN, but in the hybrids' single points only at saddles with a narrow gap, and where Nb has about a fifth or more of r²SCAN's highest filled level. \"HSE06, relaxed\" is no single point, but has each structure converged again in HSE06. At each charge DFT relaxed starting structures about the site, and for a full shell that stayed there a learned potential proposed more. The lowest form at the site was taken, which needn't be the lowest in the cell. Where hops were searched, it then settled, step by step, into any lower minimum that it reaches with its electrons kept, either over less than 0.2 eV or, if that minimum is no hop away, by a way no higher than its lowest hop. Values are for the settled form unless they say otherwise. No search was made for single electrons on one or two Nb ions, which r²SCAN may not hold. A vacancy lies at that O site of the perfect film which is left over when all O are matched to those by the least movement, so it can move while trapped electrons stay on some of the same metals. An ionised one often settles at another site, and its main level then includes that move. Annealing, which wasn't done, would let an ionised one find lower sites and the glass close up further about it, and so raise its levels. Where no other start held two electrons, some moved metals or an O by 1 to 3 Å to make room for them, and how fast such a form arises is unknown. A hop moves an O or H by over 1.5 Å to another site, or changes what an H is bonded to. It keeps any trapped electrons at every minimum and saddle on its way, and in r²SCAN has a barrier back of at least 0.15 eV. Its barrier is r²SCAN's highest saddle over the start, with no zero-point energy or correction for images. Where it has several, those within 0.1 eV of that one were tested too, and some lower ones, as where its prefactor is large. Its rate adds the waiting time over any of them that lengthens the wait by a quarter or more in some method. An untested one may still be the slowest. A rate is along that one way, and counts no time in any minimum but the start. A hop's end may fall further. A single hop may be undone, so these aren't the activation energies of diffusion. Climbing-image nudged elastic bands (NEBs) ran towards the likeliest neighbouring minima. A saddle was sought at each hump, and any that converged was relaxed down both sides, until saddles, or NEBs with no hump, joined the two ends, or a few rounds had run. The lowest hops found are given, with each sort of end in turn. Rates are from harmonic transition-state theory with quantum modes and no thermal expansion, times Skodje and Truhlar's tunnelling factor for a parabolic barrier. A prefactor is one saddle's rate divided by exp(−barrier/kT), so it includes the zero-point energy, which the barrier leaves out. Every method's rate has r²SCAN's prefactor, in which any other mode within 15 cm⁻¹ of zero counts as 15. The modes are the whole cell's, at the lower cutoff. Structures and charges are r²SCAN's. A metal counts as bonded to O and to H within 2.65 and 2.45 Å for In and 2.65 and 2.35 Å for Nb. A bond to O is broken or made if it passes that by 0.15 Å on both sides. Coordinates are in Å from the O, the vacant site, the H or the middle of two H.", "film's_making": "The film is modelled by 6 cubic and periodic cells of 160 atoms, with no surface and no hydrogen of their own. They're fully oxidised (In at +3, Nb at +5), so no cation dopes them, and they have no carriers. A learned potential cooled each from a melt, at 30 K/ps from 1,900 to 700 K, at no pressure. Its cations began mixed at random, and cells so small can't show whether they would separate. r²SCAN relaxed the cells to zero pressure, though a cube keeps a shear stress, mostly of 1 to 2 GPa, and aged them: it put a vacancy (neutral, and +2) or a proton at each O, or a hydride beside each metal atom, relaxed, undid that and relaxed again, and kept forms that were over 0.04 eV lower with no O–O or metal–metal bond. A wider search can still find lower ones. A sputtered or ALD film isn't made so, and its structure may differ.", "known_errors": "A random sample of defects was repeated, across some tens of amorphous oxides of In or Sn with various other cations. At the same structures, 55 r²SCAN barriers differed in VASP by 0.04 eV (root mean square; 5% of their mean). Against the RPA at the same structures, 227 barriers differed by 14% of their mean in r²SCAN, 8% in HSE06, 7% in DD-PBE0 and 18% in HISS (root mean squares). On average r²SCAN's were 7% lower, and HISS's 7% higher. The following tests are of the same methods in amorphous In–Ga–Zn oxides, and not in this film. At 34 sites r²SCAN's search was repeated with twice the effort and another seed. Of their 50 lowest barriers, 37 stayed within 0.05 eV. The rest moved by a median of 24%, and three several-fold, mostly as the defect began in another form. At the full cutoff and with opposite finite differences, 12 hops' r²SCAN prefactors moved by 0.08 of a decade (root mean square; 20%), but the harmonic approximation itself wasn't tested. Converged again in cells eight times as large, in r²SCAN at the lower cutoff, 61 barriers moved by 0.10 eV (root mean square; 12% of their mean), and most where the defect rearranges the film widely. Nine more had saddles whose filled level lay over r²SCAN's conduction edge or within 0.3 eV of it, and at least four of those ionised. Even with their electrons kept at the defect, the nine fell by 25% on average (17% in HSE06 at those structures), and two by over 75%. ", "lab_check": "Nothing that this method gives for defects in this film has been checked against measurements. Against six measured amorphous oxides with Sn or Mg, HSE06's gaps were on average 31% too narrow, and HISS's and DD-PBE0's 12 and 15% off (root mean squares). What follows is of the same method in oxides of In, Ga and Zn alone. We found no measured barrier or rate that is known to be this defect's, so these values are unchecked. Models of films' anneals and transistors' drift that were built on like calculations have missed their tests against measurements.", "cell": {"atoms": "In50 Nb10 O100", "side_Å": 12.84, "film's_density_g/cm³": 6.45}, "site": "cell 2, site 125 (In4), an O that was chosen at random, apart from its cell's others", "charges": [{"charge": "+2", "start": {"vacant_O_site_in_the_perfect_film,_which_isn't_the_chosen_one": {"its_metals_(and_how_many_O_each_has)": "In at 2.15 Å (5 O), In at 2.20 Å (6 O), In at 2.24 Å (6 O), In at 2.27 Å (6 O)", "Bader_charge_e": -1.31, "electron's_potential_energy_over_the_mean_at_O_eV": 0.39}}, "search": "22 relaxations at neighbouring places, 66 NEBs and 74 saddles", "hops": [{"hop": "the vacancy moves", "saddles_on_the_way": 1, "film's_change": {"furthest_move": "O by 1.76 Å", "move_over_0.5_Å": "4 O", "bonds_broken": "4 In–O", "bonds_made": "3 In–O and 1 Nb–O"}, "saddle": {"its_unstable_mode_moves_most": "O", "moving_O's_metals": "In at 2.07 Å (4 O), In at 2.11 Å (5 O), In at 2.16 Å (5 O)", "atoms_within_3.5_Å_of_the_moving_O_xyz": "O 0.00 0.00 0.00; In -1.90 -0.46 -0.68; In 0.73 0.30 1.95; In 1.87 -0.26 -1.06; O 2.50 -0.27 0.93; O 0.75 -0.28 -2.75; O -2.62 -0.29 1.22; In 0.79 2.94 -0.33; O 1.48 2.26 1.60; O -2.16 0.96 -2.10; O 0.40 -1.64 2.74; O 2.50 1.76 -1.01; O -1.31 -3.08 0.96", "imaginary_wavenumber_cm⁻¹": 70}, "end": {"metals_about_the_emptied_site": "In4"}, "end_over_the_start_eV": {"r²SCAN": 0.37, "HSE06": 0.4, "DD-PBE0": 0.4, "HISS": 0.41, "HSE06, relaxed": 0.4}, "barrier_eV": {"r²SCAN": 0.55, "HSE06": 0.51, "DD-PBE0": 0.51, "HISS": 0.48, "HSE06, relaxed": 0.51}, "barrier's_range_across_methods": {"eV": 0.07, "percent_of_their_mean": 14}, "repeats": [{"method": "Exact exchange with RPA correlation in our DFT code, on r²SCAN's orbitals, with a screening cutoff of 200 eV and at the same k-point and structures. The program warns of so coarse a mesh, but in one InGaZnO₄ cell a 2×2×2 one moved a level and two barriers by under 0.01 eV (about 1% of a barrier).", "barrier_eV": 0.52}], "zero-point_change_eV": 0.0, "rates": {"100 °C": {"prefactor_THz": 28.0, "log10_of_the_rate_per_second": {"r²SCAN": 6.0, "HSE06": 6.5, "DD-PBE0": 6.5, "HISS": 7.0, "HSE06, relaxed": 6.6}, "range_in_decades": 0.9}, "250 °C": {"prefactor_THz": 30.0, "log10_of_the_rate_per_second": {"r²SCAN": 8.2, "HSE06": 8.5, "DD-PBE0": 8.5, "HISS": 8.8, "HSE06, relaxed": 8.6}, "range_in_decades": 0.7}, "400 °C": {"prefactor_THz": 31.0, "log10_of_the_rate_per_second": {"r²SCAN": 9.4, "HSE06": 9.7, "DD-PBE0": 9.6, "HISS": 9.9, "HSE06, relaxed": 9.7}, "range_in_decades": 0.5}}}, {"hop": "the vacancy moves", "saddles_on_the_way": 1, "film's_change": {"furthest_move": "O by 2.90 Å", "move_over_0.5_Å": "7 O and 2 In", "bonds_broken": "8 In–O", "bonds_made": "11 In–O"}, "saddle": {"its_unstable_mode_moves_most": "O", "moving_O's_metals": "In at 2.01 Å (4 O), In at 2.07 Å (6 O), In at 2.44 Å (6 O)", "atoms_within_3.5_Å_of_the_moving_O_xyz": "O 0.00 0.00 0.00; In -0.41 1.57 1.18; In -0.08 -1.99 0.55; In -0.78 -0.72 -2.20; O 0.98 -1.93 -1.43; O -1.73 -2.02 -0.89; In 2.26 -0.26 -1.72; O -0.89 2.78 -0.37; O 0.45 0.87 -2.89; O 2.32 1.69 -1.12; O -0.10 -1.37 2.84; O 1.41 2.52 1.71; In 0.65 2.80 -1.83", "imaginary_wavenumber_cm⁻¹": 41}, "end": {"metals_about_the_emptied_site": "In4"}, "end_over_the_start_eV": {"r²SCAN": 0.05, "HSE06": -0.15, "DD-PBE0": -0.13, "HISS": -0.4, "HSE06, relaxed": -0.16}, "barrier_eV": {"r²SCAN": 0.9, "HSE06": 0.76, "DD-PBE0": 0.77, "HISS": 0.62, "HSE06, relaxed": 0.76}, "barrier's_range_across_methods": {"eV": 0.29, "percent_of_their_mean": 38}, "zero-point_change_eV": 0.02, "rates": {"100 °C": {"prefactor_THz": 5.5, "log10_of_the_rate_per_second": {"r²SCAN": 0.5, "HSE06": 2.5, "DD-PBE0": 2.3, "HISS": 4.4, "HSE06, relaxed": 2.5}, "range_in_decades": 3.9}, "250 °C": {"prefactor_THz": 6.7, "log10_of_the_rate_per_second": {"r²SCAN": 4.1, "HSE06": 5.5, "DD-PBE0": 5.4, "HISS": 6.9, "HSE06, relaxed": 5.5}, "range_in_decades": 2.8}, "400 °C": {"prefactor_THz": 7.3, "log10_of_the_rate_per_second": {"r²SCAN": 6.1, "HSE06": 7.2, "DD-PBE0": 7.1, "HISS": 8.3, "HSE06, relaxed": 7.2}, "range_in_decades": 2.2}}}, {"hop": "the vacancy moves", "saddles_on_the_way": 1, "at_the_highest": "a rearrangement on the way", "film's_change": {"furthest_move": "O by 2.56 Å", "move_over_0.5_Å": "6 O and 2 In", "bonds_broken": "7 In–O", "bonds_made": "5 In–O and 1 Nb–O"}, "saddle": {"its_unstable_mode_moves_most": "O", "moving_O's_metals": "In at 2.08 Å (5 O), In at 2.10 Å (6 O), In at 2.26 Å (6 O), In at 2.50 Å (6 O)", "atoms_within_3.5_Å_of_the_moving_O_xyz": "O 0.00 0.00 0.00; In 1.43 1.00 -1.12; In 0.37 -1.67 1.21; In -1.83 0.99 -0.90; In -0.24 1.79 1.72; O -0.45 2.51 -0.21; O -0.03 -0.10 2.73; O -0.01 1.04 -2.57; O -1.85 -1.82 1.04; O -2.44 1.21 1.22; O 2.12 -0.85 -2.03; In -1.65 -2.31 -1.15; O 2.58 -1.54 0.87; O 0.22 -3.09 -0.50; O -2.84 -0.73 -1.83", "imaginary_wavenumber_cm⁻¹": 50}, "end": {"metals_about_the_emptied_site": "In4"}, "end_over_the_start_eV": {"r²SCAN": 0.89, "HSE06": 0.82, "DD-PBE0": 0.83, "HISS": 0.74, "HSE06, relaxed": 0.83}, "barrier_eV": {"r²SCAN": 1.09, "HSE06": 1.02, "DD-PBE0": 1.03, "HISS": 0.95}, "barrier's_range_across_methods": {"eV": 0.14, "percent_of_their_mean": 14}, "zero-point_change_eV": 0.01, "rates": {"100 °C": {"prefactor_THz": 13.0, "log10_of_the_rate_per_second": {"r²SCAN": -1.6, "HSE06": -0.7, "DD-PBE0": -0.8, "HISS": 0.3}, "range_in_decades": 1.9}, "250 °C": {"prefactor_THz": 14.0, "log10_of_the_rate_per_second": {"r²SCAN": 2.7, "HSE06": 3.3, "DD-PBE0": 3.2, "HISS": 4.0}, "range_in_decades": 1.3}, "400 °C": {"prefactor_THz": 15.0, "log10_of_the_rate_per_second": {"r²SCAN": 5.0, "HSE06": 5.5, "DD-PBE0": 5.5, "HISS": 6.1}, "range_in_decades": 1.0}}, "notes": ["At the saddle, relaxing in HSE06 led to another structure, with a move of 0.7 Å, so that has no value."]}]}, {"charge": "0", "start": {"vacant_O_site_in_the_perfect_film": {"its_metals_(and_how_many_O_each_has)": "In at 2.16 Å (5 O), In at 2.23 Å (6 O), In at 2.24 Å (6 O), In at 2.34 Å (6 O)", "Bader_charge_e": -1.28, "electron's_potential_energy_over_the_mean_at_O_eV": -0.08}, "trapped_electrons": {"of_the_highest_filled_level": "In with 4 O has 22% (and gains 0.61 e), In with 5 O has 14% (and gains 0.39 e)", "closest_of_those_metals": "In–In at 3.50 Å, against 3.96 in the perfect film"}}, "search": "15 relaxations at neighbouring places, 18 NEBs and 14 saddles", "ionising": "It can give electrons to the conduction band. In r²SCAN the lowest such way found has its top 0.46 eV over the start. That is only an upper bound, and has no rate, since the band lies well over its true edge at this k-point. That way is lower than any hop that was found at this charge, so in r²SCAN it would probably ionise first.", "hops": [{"hop": "the vacancy moves", "saddles_on_the_way": 2, "film's_change": {"furthest_move": "O by 3.67 Å", "move_over_0.5_Å": "3 O and 2 In", "bonds_broken": "6 In–O", "bonds_made": "7 In–O"}, "saddle": {"its_unstable_mode_moves_most": "O", "moving_O's_metals": "In at 2.03 Å (5 O), In at 2.05 Å (4 O), In at 2.57 Å (5 O)", "atoms_within_3.5_Å_of_the_moving_O_xyz": "O 0.00 0.00 0.00; In 1.57 0.19 1.27; In -1.49 -0.99 1.01; In 0.02 -1.32 -2.20; O -1.48 -2.07 -0.82; O 0.99 -1.88 1.95; O -1.47 2.46 -0.77; O 2.29 1.95 0.39; O -1.69 0.17 -2.70; O -3.25 -0.06 0.40; In 2.46 1.57 -1.86; O 3.19 -1.12 0.88", "imaginary_wavenumber_cm⁻¹": 96}, "end": {"trapped_electrons": {"of_the_highest_filled_level": "In with 3 O has 22% (and gains 0.70 e), In with 5 O has 15% (and gains 0.45 e)", "closest_of_those_metals": "In–In at 2.83 Å, against 3.88 in the perfect film"}, "metals_about_the_emptied_site": "In3Nb"}, "end_over_the_start_eV": {"r²SCAN": -0.55, "HSE06": -0.54, "DD-PBE0": -0.55, "HISS": -0.53}, "barrier_eV": {"r²SCAN": 1.89, "HSE06": 1.98, "DD-PBE0": 2.01, "HISS": 2.37, "HSE06, relaxed": 2.02}, "barrier's_range_across_methods": {"eV": 0.48, "percent_of_their_mean": 23}, "repeats": [{"method": "Exact exchange with RPA correlation in our DFT code, on r²SCAN's orbitals, with a screening cutoff of 200 eV and at the same k-point and structures. The program warns of so coarse a mesh, but in one InGaZnO₄ cell a 2×2×2 one moved a level and two barriers by under 0.01 eV (about 1% of a barrier).", "barrier_eV": 2.08}], "zero-point_change_eV": -0.03, "rates": {"100 °C": {"prefactor_THz": 27.0, "log10_of_the_rate_per_second": {"HSE06": -13.3, "DD-PBE0": -13.7, "HISS": -18.6}, "range_in_decades": 5.3}, "250 °C": {"prefactor_THz": 25.0, "log10_of_the_rate_per_second": {"HSE06": -5.7, "DD-PBE0": -6.0, "HISS": -9.4}, "range_in_decades": 3.8}, "400 °C": {"prefactor_THz": 24.0, "log10_of_the_rate_per_second": {"HSE06": -1.4, "DD-PBE0": -1.7, "HISS": -4.4}, "range_in_decades": 2.9}}, "notes": ["At the saddle, in r²SCAN and relaxed HSE06, the highest filled level lies over the conduction edge or within 0.3 eV of it, so in a larger cell the band may take its electrons.", "At the end, relaxing in HSE06 led to another structure, with a move of 0.6 Å, so that has no value."]}], "notes": ["The search went on past any minimum in which its electrons stayed on the same two metals, or in the same lone pair of a Sn, Sb or Ge, and counted that as its own site."]}], "note_on_the_runs": "A run of rough relaxations has up to four, with the time of all and the steps of the longest.", "run_times": ["rough r²SCAN relaxations of a search, in our DFT code, 11 runs (159 atoms): 380 to 2,601 s each on 4 vCPUs (AMD EPYC, Intel Xeon).", "rough r²SCAN bands, with their saddles and descents, in our DFT code, 84 runs (159 atoms): 142 to 5,291 s each on 4 vCPUs (AMD EPYC, Intel Xeon).", "r²SCAN saddle search and single point, in our DFT code, 6 runs (159 atoms): 249 to 1,509 s each on 8 vCPUs (AMD EPYC, Intel Xeon).", "single points in HSE06, DD-PBE0, HISS, with the search for lower states, in our DFT code, 8 runs (159 atoms): 41 to 164 s each on one H100.", "HSE06 saddle search and single point, in our DFT code, 4 runs (159 atoms): 32 to 80 s each on one H100.", "r²SCAN relaxation and single point, in our DFT code, 4 runs (159 atoms): 257 to 822 s each on 8 vCPUs (AMD EPYC, Intel Xeon).", "HSE06 relaxation and single point, in our DFT code, 4 runs (159 atoms): 22 to 25 s each on one H100.", "the whole cell's rough r²SCAN force constants, by finite differences, in our DFT code, 6 runs (159 atoms): 163 to 190 s each on one H100.", "single point with r²SCAN, then the RPA, in our DFT code, 4 runs (159 atoms): 88 to 94 s each on one H100."]}